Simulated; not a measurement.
{"formula": "Rb3AcTa2O8", "space_group": "P-3m1", "property": "band gap", "method": {"name": "HSE06, without phonons or spin–orbit coupling, but for the values that name the coupling", "program": "dft"}, "notes": ["The change that spin–orbit coupling makes to the gap is from HSE06 made self-consistent with it."], "values": {"band_gap_eV": 5.54, "gap_type": "indirect", "valence_top_at": "M", "conduction_bottom_at": "Γ", "least_direct_gap_eV": 5.59, "least_direct_gap_at": "Γ", "band_gap_with_spin_orbit_eV": 5.54, "gap_type_with_spin_orbit": "indirect, but nearly direct", "least_direct_gap_with_spin_orbit_eV": 5.56}, "structure": {"cell": {"a": 6.428, "c": 8.084}, "sites": [["Rb", "1a", 0, 0, 0], ["Rb", "2d", "1/3", "2/3", 0.3184], ["Ac", "1b", 0, 0, 0.5], ["Ta", "2d", "1/3", "2/3", 0.7722], ["O", "2d", "1/3", "2/3", 0.995], ["O", "6i", 0.1766, 0.8234, 0.6882]], "relaxed_in": "r²SCAN", "starting_structure": "a guess, made by putting other elements into a known structure and scaling its cell"}, "ground_state": {"method": "r²SCAN", "program": "dft", "energy_above_hull_meV_per_atom": 36, "band_gap_eV": 4.65, "band_gap_with_spin_orbit_eV": 4.65, "magnetic_order": "none"}, "notes_on_the_results": {"on_the_method": {"known_error": "In our tests on 35 oxides of early transition metals to which it gave over 4 eV, HSE06's gap was always wider than the measured one, mostly an edge of absorption, by 1.0 eV on average."}}, "run_times": {"this_property": ["HSE06 single point with band energies, 2 runs (14 atoms, 18 k-points): 11 s (bands at 1 k-point) and 21 s (bands at 2 k-points) on 16 vCPUs (Intel Xeon).", "HSE06+SOC single point with band energies (14 atoms, 18 k-points, bands at 1 k-point): 2.9 min on 32 vCPUs (Intel Xeon).", "Together these used 1.7 vCPU-hours."]}}